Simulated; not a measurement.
{"material": "Fd-3m MgCu₂(100) on Fd-3m Si(100)", "family": "metals on semiconductors and insulators", "design": {"substrate": "Si", "film": "MgCu2", "fit": 1}, "method": "One abrupt interface between two stoichiometric slabs in vacuum, at 0 K, with the film strained to the substrate. Indices are on the axes of each space group's standard setting. Each crystal was relaxed beforehand in r²SCAN+rVV10 in VASP. The learned potential PET-MAD ranked its faces and endings, and with D3 chose the arrangement, and but for magnetic metals and some other magnets set the film's thinning and inner displacements and each slab's far face, which DFT holds as they are. r²SCAN+rVV10 in our DFT code (PAW, 480 eV, dipole correction) relaxed up to 6 Å on each side of the interface, and the same atoms of each slab alone, for up to three pairs of endings. The values are those of the pair with the highest work of separation less the cost of its two cuts, which is the potential's less what the bare slabs gain in DFT. Band edges are those of the unstrained bulk crystals in HSE06, plus any spin–orbit shift from r²SCAN in VASP, lined up by the atoms' potentials in each slab's middle, and followed to the interface along any field there.", "check_against_measurements": {"summary": "The barriers were compared with published measurements on 249 pairs, whatever face was measured and with a pair's two barriers related by its measured gap, and were 0.45 eV off for electrons and 0.53 for holes (root mean square), with the largest misses on wide gaps. Their differences between two substrates under one metal beat predicting none, though for electrons only narrowly without the gaps of over 5 eV, but those between two metals on one substrate didn't: they were 0.44 eV off against 0.38, though 70% of those measured at 0.2 eV or more had the right sign. The works were compared with those of 62 pairs, mostly from liquid drops on ceramics or glass and then raised by 28% (the median by which the solid metals' calculated surface energies exceed their liquids' measured surface tensions), and were 0.76 J/m² too high on average, most of all on nitrides, SiC and diamond, and their differences were worse than predicting none (1.04 against 0.54 J/m²). The dipole is unchecked. Where two metals' barriers were calculated to differ by 0.65 eV or more, the measured difference was typically a third of that, so a ranking of metals is the calculation's, and may not hold in real contacts. The 25 electron barriers that were calculated at 0.6 eV or less, with 1.5 eV or more for holes, were 0.5 eV too low on average. About a fifth of the library was added after this comparison: most of its magnets, ordered alloys and semimetals, every crystal of over 24 atoms, and those with Pr, Nd or a noble gas. Eleven electron barriers with those metals, seven of them Cr's, were then 0.77 eV off, or 0.43 without Cr on BN, which was 2.2 eV too low. Three more were stopped unfinished.", "properties": {"electron barrier": {"bar": "missed, with an error in a change of substrate of 0.63 eV, against a bar of 0.40 and 1.31 for predicting no change", "least_change_taken_as_resolved": "0.65 eV"}, "hole barrier": {"bar": "missed, with an error in a change of substrate of 0.80 eV, against a bar of 0.40 and 1.71 for predicting no change", "least_change_taken_as_resolved": "0.8 eV"}}, "failed": {"a barrier's change between two metals on one substrate": "an error of 0.44 eV, against a bar of 0.40 and 0.38 for predicting no change", "work of separation": "an error in a change of 1.04 J/m², against a bar of 0.45 and 0.54 for predicting no change"}}, "known_limit": "Against measurements of liquid metals on crystals with a gap, this method's works of separation did worse than predicting no change. They are those of ideal, clean faces, and can be many times the measured ones, above all on diamond, SiC and nitrides. Our DFT code often warns that a k-mesh, which is shifted off Γ, lacks the crystal's symmetry. For 107 bulk crystals with that warning, the HSE06 gaps were within 0.1 eV of VASP's. Its effect on the slabs is untested.", "warnings": ["Nothing tests how far the two crystals would react in time, or whether this interface could be grown. Other faces, endings or oxygen contents can give very different values."], "caution": "Some of these results are doubtful; see the notes after them.", "substrate": {"formula": "Si", "space_group": "Fd-3m", "lattice_lengths_A": [5.431, 5.431, 5.431], "face": "(100)", "cells_in_the_ending": 1, "outer_planes_before_relaxing": "Si, Si at 1.4 Å, Si at 2.7 Å", "hse06_gap_eV": 1.12, "r2scan_rvv10_gap_without_spin_orbit_coupling_eV": 0.72, "spin_orbit_coupling_included": false, "bare_ionisation_energy_eV": 5.36, "bare_electron_affinity_eV": 4.25}, "film": {"formula": "MgCu2", "space_group": "Fd-3m", "lattice_lengths_A": [6.94, 6.94, 6.94], "face": "(100)", "cells_in_the_ending": 1, "outer_planes_before_relaxing": "Cu₂, Mg at 0.9 Å, Cu₂ at 1.7 Å, Mg at 2.6 Å", "on_the_relaxed_bare_face": "each element's outermost atom lies at a depth of 0.0 Å for Cu and 0.6 Å for Mg", "note": "The lattice lengths are the unstrained crystal's, and the bare levels the strained film's.", "bare_work_function_eV": 4.32}, "fit": "5 cells of MgCu₂(100) on 8 of Si(100), with [031] along [001], in 118.0 Å² and 257 atoms; the film is strained by −1.0% and −1.0% in the plane and +1.1% along its normal", "values": {"electron_barrier_eV": 0.59, "hole_barrier_eV": 0.53, "work_of_separation_J_per_m2": 2.39, "shortest_distance_across_A": 2.33, "interface_dipole_eV": -0.52}, "standard_errors": {}, "definitions": {"electron_barrier_eV": "The substrate's conduction edge less the Fermi level.", "hole_barrier_eV": "The Fermi level less the substrate's valence edge.", "work_of_separation_J_per_m2": "The energy to part the interface into two relaxed slabs, with the film still strained.", "shortest_distance_across_A": "The shortest distance between an atom of the substrate and one of the film.", "interface_dipole_eV": "How far joining raises the film's levels against the substrate's, from where a common vacuum level puts them."}, "search": ["the learned potential PET-MAD, with D3's dispersion, relaxed 32 placings of 2 pairs of endings, and has a work of separation of 2.67 J/m² for this one", "Si ends, before relaxing and in one cell of its face, in Si, Si at 1.4 Å, Si at 2.7 Å", "MgCu₂ ends, before relaxing and in one cell of its face, in Cu₂, Mg at 0.9 Å, Cu₂ at 1.7 Å, Mg at 2.6 Å", "the far face of Si, away from the interface, is capped with hydrogen, which the count of atoms includes"], "other_endings": ["in the same DFT with MgCu₂ ending in Mg, Cu₂ at 0.9 Å, Mg at 1.7 Å, Cu₂ at 2.6 Å, which ranks 0.16 J/m² behind: electron barrier 0.56 eV, hole barrier 0.55 eV, dipole −1.11 eV and work of separation 2.23 J/m², with a bare work function of 3.70 eV for MgCu₂ and Cu–Si nearest across (its joined cell's furthest atom, of Si, moved 1.00 Å; less sure, for states deep in a bare slab's gap)"], "bonding": "shortest distance across 2.33 Å (Cu–Si, the film's atom first); contacts within 1.17 times their covalent radii and 0.7 Å of both atoms' shortest: Cu–Si 25.4 per nm² at 2.33–2.77 Å, Mg–Si 5.9 per nm² at 2.53–2.94 Å", "structure": {"cell_A": [[7.681, 7.681, 0.0], [-7.681, 7.681, 0.0], [0.0, 0.0, 50.4]], "symbols": "Si Si Si Si Si Si Si Si Si Si Si Si Si Si Si Si Si H H Si Si Si Si Si Si Si Si Si Si Si Si Si Si Si Si Si H H Si Si Si Si Si Si Si Si Si Si Si Si Si Si Si Si Si H H Si Si Si Si Si Si Si Si Si Si Si Si Si Si Si Si Si H H Si Si Si Si Si Si Si Si Si Si Si Si Si Si Si Si Si H H Si Si Si Si Si Si Si Si Si Si Si Si Si Si Si Si Si H H Si Si Si Si Si Si Si Si Si Si Si Si Si Si Si Si Si H H Si Si Si Si Si Si Si Si Si Si Si Si Si Si Si Si Si H H Mg Cu Cu Mg Cu Cu Mg Cu Cu Mg Cu Cu Mg Cu Cu Mg Cu Cu Mg Cu Cu Mg Cu Cu Mg Cu Cu Mg Cu Cu Mg Cu Cu Mg Cu Cu Mg Cu Cu Mg Cu Cu Mg Cu Cu Mg Cu Cu Mg Cu Cu Mg Cu Cu Mg Cu Cu Mg Cu Cu Mg Cu Cu Mg Cu Cu Mg Cu Cu Mg Cu Cu Mg Cu Cu Mg Cu Cu Mg Cu Cu Mg Cu Cu Mg Cu Cu Mg Cu Cu Mg Cu Cu Mg Cu Cu Mg Cu Cu Mg Cu Cu Mg Cu Cu", "substrate_atoms": 152, "positions_from_the_learned_potential_A": [[-1.92, 6.06, 8.99], [-3.84, 5.74, 10.28], [3.84, 11.5, 11.64], [-1.92, 3.84, 13.0], [-1.92, 5.76, 14.35], [-3.84, 5.76, 15.71], [3.84, 11.52, 17.07], [-1.92, 3.84, 18.42], [-1.92, 5.76, 19.78], [-3.84, 5.76, 21.14], [-3.84, 3.84, 22.5], [-1.92, 3.84, 23.85], [-1.92, 5.76, 25.21], [-3.86, 5.75, 26.55], [3.74, 11.57, 27.99], [-1.93, 3.72, 29.15], [-1.2, 5.68, 30.2], [-1.93, 7.53, 8.77], [-1.92, 5.5, 7.62], [-1.92, 9.9, 8.99], [-3.84, 9.58, 10.28], [-3.84, 7.66, 11.64], [-1.92, 7.68, 13.0], [-1.92, 9.6, 14.35], [-3.84, 9.6, 15.71], [-3.84, 7.68, 17.07], [-1.92, 7.68, 18.42], [-1.92, 9.6, 19.78], [-3.84, 9.6, 21.14], [-3.84, 7.68, 22.5], [-1.92, 7.68, 23.85], [-1.92, 9.6, 25.21], [-3.84, 9.6, 26.56], [-3.86, 7.66, 27.88], [-1.91, 7.63, 29.17], [-1.79, 9.48, 30.54], [-1.93, 11.37, 8.77], [-1.92, 9.34, 7.62], [1.92, 2.22, 8.99], [-0.0, 1.9, 10.28], [0.0, 15.34, 11.64], [-5.76, 7.68, 13.0], [-5.76, 9.6, 14.35], [0.0, 1.92, 15.71], [0.0, 0.0, 17.07], [-5.76, 7.68, 18.42], [-5.76, 9.6, 19.78], [0.0, 1.92, 21.14], [-7.68, 7.68, 22.5], [-5.76, 7.68, 23.85], [-5.76, 9.6, 25.21], [-0.0, 1.82, 26.54], [-0.03, 15.33, 28.03], [-5.72, 7.73, 29.29], [1.78, 2.02, 30.54], [1.91, 3.69, 8.77], [-5.76, 9.34, 7.62], [1.92, 6.06, 8.99], [-0.0, 5.74, 10.28], [0.0, 3.82, 11.64], [1.92, 3.84, 13.0], [1.92, 5.76, 14.35], [0.0, 5.76, 15.71], [0.0, 3.84, 17.07], [1.92, 3.84, 18.42], [1.92, 5.76, 19.78], [0.0, 5.76, 21.14], [0.0, 3.84, 22.5], [1.92, 3.84, 23.85], [1.92, 5.76, 25.21], [-0.0, 5.76, 26.56], [-0.01, 3.74, 27.81], [1.91, 3.87, 29.17], [1.17, 5.82, 30.2], [1.91, 7.53, 8.77], [1.92, 5.5, 7.62], [1.92, 9.9, 8.99], [-0.0, 9.58, 10.28], [0.0, 7.66, 11.64], [1.92, 7.68, 13.0], [1.92, 9.6, 14.35], [0.0, 9.6, 15.71], [0.0, 7.68, 17.07], [1.92, 7.68, 18.42], [1.92, 9.6, 19.78], [0.0, 9.6, 21.14], [0.0, 7.68, 22.5], [1.92, 7.68, 23.85], [1.92, 9.6, 25.21], [-0.0, 9.7, 26.54], [0.0, 7.77, 27.8], [1.92, 7.78, 29.15], [2.65, 9.54, 30.64], [1.91, 11.37, 8.77], [1.92, 9.34, 7.62], [-5.76, 6.06, 8.99], [-0.0, 13.42, 10.28], [0.0, 11.5, 11.64], [1.92, 11.52, 13.0], [1.92, 13.44, 14.35], [0.0, 13.44, 15.71], [-0.0, 11.52, 17.07], [1.92, 11.52, 18.42], [-5.76, 5.76, 19.78], [0.0, 13.44, 21.14], [0.0, 11.52, 22.5], [1.92, 11.52, 23.85], [1.92, 13.44, 25.21], [-0.0, 13.44, 26.62], [0.03, 11.55, 28.03], [1.88, 11.6, 29.58], [-5.49, 6.14, 31.02], [-5.77, 7.53, 8.77], [1.92, 13.18, 7.62], [5.76, 6.06, 8.99], [3.84, 5.74, 10.28], [-3.84, 11.5, 11.64], [-1.92, 11.52, 13.0], [5.76, 5.76, 14.35], [3.84, 5.76, 15.71], [-3.84, 11.52, 17.07], [-1.92, 11.52, 18.42], [-1.92, 13.44, 19.78], [3.84, 5.76, 21.14], [-3.84, 11.52, 22.5], [-1.92, 11.52, 23.85], [5.76, 5.76, 25.21], [3.86, 5.77, 26.55], [3.85, 3.85, 27.88], [-1.96, 11.46, 29.28], [-2.22, 13.02, 31.03], [5.75, 7.53, 8.77], [-1.92, 13.18, 7.62], [-1.92, 2.22, 8.99], [3.84, 9.58, 10.28], [3.84, 7.66, 11.64], [5.76, 7.68, 13.0], [5.76, 9.6, 14.35], [3.84, 9.6, 15.71], [3.84, 7.68, 17.07], [5.76, 7.68, 18.42], [-1.92, 1.92, 19.78], [3.84, 9.6, 21.14], [3.84, 7.68, 22.5], [5.76, 7.68, 23.85], [5.76, 9.6, 25.21], [3.84, 9.59, 26.64], [3.94, 7.62, 27.99], [5.8, 7.59, 29.58], [5.01, 9.64, 30.64], [-1.93, 3.69, 8.77], [5.76, 9.34, 7.62], [-0.01, 13.42, 42.78], [1.14, 2.27, 42.01], [-5.78, 7.68, 42.01], [6.9, 8.04, 41.12], [-1.17, 13.03, 40.28], [1.14, 13.81, 40.28], [-6.16, 8.81, 39.4], [-0.4, 14.57, 38.54], [-1.17, 1.52, 38.54], [-5.39, 6.51, 37.66], [0.37, 0.75, 36.82], [5.74, 7.66, 36.82], [-0.02, 13.42, 35.93], [1.14, 2.29, 35.1], [-5.8, 7.61, 35.15], [6.84, 8.02, 34.25], [-1.17, 13.08, 33.27], [1.14, 13.76, 33.26], [-6.16, 8.66, 32.83], [-0.43, 14.62, 31.48], [-0.46, 1.74, 31.43], [-1.55, 2.66, 42.78], [-0.4, 6.88, 42.01], [0.37, 4.61, 42.01], [-2.32, 4.97, 41.12], [4.98, 9.96, 40.28], [-0.4, 3.05, 40.28], [-0.02, 5.74, 39.4], [-1.94, 3.82, 38.54], [-2.71, 6.13, 38.54], [0.75, 3.44, 37.66], [-1.17, 5.36, 36.82], [-3.47, 4.59, 36.82], [-1.57, 2.66, 35.94], [-0.46, 6.88, 35.08], [0.42, 4.6, 35.08], [-2.35, 4.96, 34.22], [5.03, 9.92, 33.14], [-0.4, 3.09, 33.43], [-0.01, 5.74, 32.65], [-1.85, 3.95, 31.61], [-3.01, 6.1, 31.58], [3.06, 4.2, 42.78], [4.21, 8.41, 42.01], [4.98, 6.14, 42.01], [2.29, 6.51, 41.12], [1.9, 3.82, 40.28], [4.21, 4.59, 40.28], [4.59, 7.28, 39.4], [2.67, 5.36, 38.54], [1.9, 7.67, 38.54], [-2.32, 12.65, 37.66], [3.44, 6.89, 36.82], [1.13, 6.13, 36.82], [3.06, 4.22, 35.94], [4.2, 8.45, 34.99], [4.98, 6.15, 35.08], [2.32, 6.52, 34.23], [1.98, 3.77, 33.27], [4.25, 4.58, 33.38], [4.54, 7.41, 32.47], [2.99, 5.39, 31.58], [1.82, 7.54, 31.61], [1.52, 8.81, 42.78], [-5.0, 5.34, 42.01], [3.44, 10.75, 42.01], [0.75, 11.12, 41.12], [0.37, 8.43, 40.28], [2.67, 9.2, 40.28], [3.05, 11.89, 39.4], [1.13, 9.96, 38.54], [0.37, 12.27, 38.54], [3.82, 9.58, 37.66], [1.9, 11.5, 36.82], [-0.4, 10.73, 36.82], [1.53, 8.82, 35.94], [-5.02, 5.33, 35.07], [3.45, 10.71, 34.99], [0.8, 11.14, 34.25], [0.36, 8.39, 33.43], [2.61, 9.25, 33.14], [3.1, 11.76, 32.48], [0.44, 9.76, 31.45], [0.37, 12.24, 31.46], [-3.09, 7.27, 42.78], [-1.93, 11.49, 42.01], [-1.17, 9.21, 42.01], [-3.86, 9.58, 41.12], [-4.24, 6.89, 40.28], [-1.93, 7.66, 40.28], [-1.55, 10.35, 39.4], [-3.47, 8.43, 38.54], [-4.24, 10.74, 38.54], [-0.79, 8.05, 37.66], [-2.71, 9.97, 36.82], [-5.01, 9.2, 36.82], [-3.09, 7.26, 35.94], [-1.92, 11.56, 35.15], [-1.18, 9.19, 35.11], [-3.86, 9.58, 34.31], [-4.28, 6.9, 33.38], [-2.02, 7.71, 33.29], [-1.56, 10.49, 32.84], [-3.77, 8.44, 31.52], [-3.92, 10.75, 31.5]], "relaxed_positions_A": [[-1.92, 6.06, 8.99], [-3.84, 5.74, 10.28], [3.84, 11.5, 11.64], [-1.92, 3.84, 13.0], [-1.92, 5.76, 14.35], [-3.84, 5.76, 15.71], [3.84, 11.52, 17.07], [-1.92, 3.84, 18.42], [-1.92, 5.76, 19.78], [-3.84, 5.76, 21.14], [-3.84, 3.84, 22.5], [-1.92, 3.84, 23.85], [-1.92, 5.76, 25.21], [-3.85, 5.75, 26.55], [3.72, 11.57, 27.99], [-1.93, 3.74, 29.15], [-1.19, 5.69, 30.21], [-1.93, 7.53, 8.77], [-1.92, 5.5, 7.62], [-1.92, 9.9, 8.99], [-3.84, 9.58, 10.28], [-3.84, 7.66, 11.64], [-1.92, 7.68, 13.0], [-1.92, 9.6, 14.35], [-3.84, 9.6, 15.71], [-3.84, 7.68, 17.07], [-1.92, 7.68, 18.42], [-1.92, 9.6, 19.78], [-3.84, 9.6, 21.14], [-3.84, 7.68, 22.5], [-1.92, 7.68, 23.85], [-1.92, 9.6, 25.21], [-3.84, 9.6, 26.56], [-3.84, 7.66, 27.89], [-1.89, 7.66, 29.18], [-1.78, 9.53, 30.53], [-1.93, 11.37, 8.77], [-1.92, 9.34, 7.62], [1.92, 2.22, 8.99], [-0.0, 1.9, 10.28], [0.0, 15.34, 11.64], [-5.76, 7.68, 13.0], [-5.76, 9.6, 14.35], [0.0, 1.92, 15.71], [0.0, 0.0, 17.07], [-5.76, 7.68, 18.42], [-5.76, 9.6, 19.78], [0.0, 1.92, 21.14], [-7.68, 7.68, 22.5], [-5.76, 7.68, 23.85], [-5.76, 9.6, 25.21], [0.0, 1.82, 26.54], [-0.03, 15.32, 28.02], [-5.72, 7.7, 29.28], [1.77, 1.98, 30.54], [1.91, 3.69, 8.77], [-5.76, 9.34, 7.62], [1.92, 6.06, 8.99], [-0.0, 5.74, 10.28], [0.0, 3.82, 11.64], [1.92, 3.84, 13.0], [1.92, 5.76, 14.35], [0.0, 5.76, 15.71], [0.0, 3.84, 17.07], [1.92, 3.84, 18.42], [1.92, 5.76, 19.78], [0.0, 5.76, 21.14], [0.0, 3.84, 22.5], [1.92, 3.84, 23.85], [1.92, 5.76, 25.21], [-0.0, 5.76, 26.55], [-0.01, 3.75, 27.8], [1.89, 3.85, 29.19], [1.17, 5.83, 30.21], [1.91, 7.53, 8.77], [1.92, 5.5, 7.62], [1.92, 9.9, 8.99], [-0.0, 9.58, 10.28], [0.0, 7.66, 11.64], [1.92, 7.68, 13.0], [1.92, 9.6, 14.35], [0.0, 9.6, 15.71], [0.0, 7.68, 17.07], [1.92, 7.68, 18.42], [1.92, 9.6, 19.78], [0.0, 9.6, 21.14], [0.0, 7.68, 22.5], [1.92, 7.68, 23.85], [1.92, 9.6, 25.21], [-0.0, 9.7, 26.54], [0.01, 7.77, 27.8], [1.92, 7.78, 29.15], [2.66, 9.55, 30.64], [1.91, 11.37, 8.77], [1.92, 9.34, 7.62], [-5.76, 6.06, 8.99], [-0.0, 13.42, 10.28], [0.0, 11.5, 11.64], [1.92, 11.52, 13.0], [1.92, 13.44, 14.35], [0.0, 13.44, 15.71], [0.0, 11.52, 17.07], [1.92, 11.52, 18.42], [-5.76, 5.76, 19.78], [0.0, 13.44, 21.14], [0.0, 11.52, 22.5], [1.92, 11.52, 23.85], [1.92, 13.44, 25.21], [-0.0, 13.44, 26.6], [0.02, 11.56, 28.02], [1.87, 11.63, 29.59], [-5.48, 6.13, 31.04], [-5.77, 7.53, 8.77], [1.92, 13.18, 7.62], [5.76, 6.06, 8.99], [3.84, 5.74, 10.28], [-3.84, 11.5, 11.64], [-1.92, 11.52, 13.0], [5.76, 5.76, 14.35], [3.84, 5.76, 15.71], [-3.84, 11.52, 17.07], [-1.92, 11.52, 18.42], [-1.92, 13.44, 19.78], [3.84, 5.76, 21.14], [-3.84, 11.52, 22.5], [-1.92, 11.52, 23.85], [5.76, 5.76, 25.21], [3.85, 5.77, 26.56], [3.84, 3.85, 27.89], [-1.97, 11.5, 29.28], [-2.24, 13.03, 31.06], [5.75, 7.53, 8.77], [-1.92, 13.18, 7.62], [-1.92, 2.22, 8.99], [3.84, 9.58, 10.28], [3.84, 7.66, 11.64], [5.76, 7.68, 13.0], [5.76, 9.6, 14.35], [3.84, 9.6, 15.71], [3.84, 7.68, 17.07], [5.76, 7.68, 18.42], [-1.92, 1.92, 19.78], [3.84, 9.6, 21.14], [3.84, 7.68, 22.5], [5.76, 7.68, 23.85], [5.76, 9.6, 25.21], [3.84, 9.6, 26.64], [3.95, 7.62, 28.0], [5.81, 7.57, 29.6], [4.99, 9.65, 30.64], [-1.93, 3.69, 8.77], [5.76, 9.34, 7.62], [-0.01, 13.42, 42.88], [1.15, 2.27, 42.1], [-5.77, 7.68, 42.1], [6.9, 8.05, 41.21], [-1.16, 13.04, 40.37], [1.14, 13.81, 40.37], [-6.16, 8.82, 39.49], [-0.4, 14.57, 38.64], [-1.16, 1.52, 38.63], [-5.39, 6.51, 37.76], [0.37, 0.75, 36.91], [5.75, 7.66, 36.91], [-0.01, 13.42, 35.96], [1.14, 2.29, 35.19], [-5.79, 7.61, 35.2], [6.86, 8.03, 34.29], [-1.16, 13.07, 33.33], [1.14, 13.78, 33.32], [-6.14, 8.7, 32.87], [-0.41, 14.6, 31.53], [-0.49, 1.72, 31.46], [-1.54, 2.67, 42.88], [-0.39, 6.88, 42.1], [0.37, 4.61, 42.1], [-2.32, 4.97, 41.21], [4.98, 9.96, 40.37], [-0.39, 3.06, 40.37], [-0.01, 5.74, 39.49], [-1.93, 3.82, 38.64], [-2.7, 6.13, 38.63], [0.75, 3.44, 37.76], [-1.16, 5.36, 36.91], [-3.47, 4.59, 36.91], [-1.56, 2.66, 35.99], [-0.43, 6.88, 35.15], [0.41, 4.61, 35.15], [-2.34, 4.95, 34.27], [5.06, 9.93, 33.19], [-0.37, 3.09, 33.46], [-0.01, 5.75, 32.67], [-1.82, 3.94, 31.63], [-2.99, 6.1, 31.64], [3.06, 4.2, 42.88], [4.22, 8.42, 42.1], [4.98, 6.14, 42.1], [2.29, 6.51, 41.21], [1.91, 3.82, 40.37], [4.21, 4.59, 40.37], [4.59, 7.28, 39.49], [2.68, 5.36, 38.64], [1.91, 7.67, 38.63], [-2.32, 12.66, 37.76], [3.44, 6.9, 36.91], [1.14, 6.13, 36.91], [3.06, 4.24, 36.01], [4.21, 8.46, 35.05], [4.98, 6.15, 35.15], [2.32, 6.54, 34.27], [1.99, 3.81, 33.41], [4.25, 4.6, 33.42], [4.54, 7.42, 32.52], [2.96, 5.41, 31.64], [1.8, 7.57, 31.63], [1.53, 8.81, 42.88], [-5.0, 5.34, 42.1], [3.44, 10.75, 42.1], [0.76, 11.12, 41.21], [0.37, 8.43, 40.37], [2.68, 9.2, 40.37], [3.06, 11.89, 39.49], [1.14, 9.97, 38.64], [0.37, 12.28, 38.63], [3.83, 9.58, 37.76], [1.91, 11.5, 36.91], [-0.4, 10.74, 36.91], [1.54, 8.83, 35.99], [-5.01, 5.34, 35.14], [3.44, 10.71, 35.05], [0.79, 11.14, 34.29], [0.35, 8.4, 33.47], [2.6, 9.26, 33.19], [3.12, 11.77, 32.53], [0.47, 9.77, 31.47], [0.36, 12.24, 31.53], [-3.08, 7.27, 42.88], [-1.93, 11.49, 42.1], [-1.16, 9.22, 42.1], [-3.85, 9.58, 41.21], [-4.24, 6.89, 40.37], [-1.93, 7.67, 40.37], [-1.55, 10.35, 39.49], [-3.47, 8.43, 38.64], [-4.24, 10.74, 38.63], [-0.78, 8.05, 37.76], [-2.7, 9.97, 36.91], [-5.01, 9.2, 36.91], [-3.09, 7.25, 36.01], [-1.92, 11.55, 35.21], [-1.17, 9.2, 35.19], [-3.86, 9.58, 34.37], [-4.28, 6.89, 33.42], [-2.01, 7.68, 33.42], [-1.57, 10.46, 32.87], [-3.66, 8.47, 31.64], [-4.02, 10.74, 31.61]], "largest_force_eV_per_A": 0.02}, "notes_on_the_results": {"warnings": ["Alone, the slab of Si has states deep in its gap, as a face that isn't fully reconstructed does. Its bare levels, the dipole and the work may therefore be far from a real surface's, and so may the line-up where the crystals hardly bond."]}, "run_times": ["structure search with the learned potential PET-MAD and D3 (257 atoms): 623 s on 16 vCPUs (Intel Xeon).", "r²SCAN+rVV10 potentials and edges of a bulk crystal in our DFT code (2 atoms): 5 s on 16 vCPUs (Intel Xeon).", "HSE06 band edges of a bulk crystal in our DFT code (2 atoms): 6 s on 16 vCPUs (Intel Xeon).", "r²SCAN+rVV10 relaxation of a slab in our DFT code, 5 runs (105 to 257 atoms): 165 to 1,102 s each on 16 vCPUs (AMD EPYC, Intel Xeon).", "r²SCAN+rVV10 single point of a slab in our DFT code, 2 runs (257 atoms): 525 to 554 s each on 60 vCPUs (AMD EPYC, Intel Xeon).", "r²SCAN+rVV10 single point of a slab in our DFT code, 3 runs (105 to 152 atoms): 129 to 277 s each on 16 vCPUs (AMD EPYC)."]}